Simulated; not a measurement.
{"series": "Guests on sites of Ge at the I3 (T2) stacking fault on (0 0 0 1) in hexagonal-diamond Ge", "what_changes": "the guest", "about": "These values are gathered from the members' own records, and the series may have further members that aren't given here. A pair of members is compared in the methods that have both. The methods disagree on it if two put it in opposite orders, each by more than any stated margin, and it's otherwise too close to tell if one is within that margin. Signs are counted likewise. A percentage is null where the mean size is within the margin. Agreement between methods doesn't show that they're right.", "quantities": [{"quantity": "the segregation energy on the site nearest the fault's middle, in eV", "methods_and_checks": ["Each energy is against a site far from the fault, and is negative where the fault binds the guest. r²SCAN relaxed a member in VASP 6.6.1, with plane waves and PAW, and any other functional is a single point on that structure, scaled to its own volume but for HSE06, which had one k-point and adds r²SCAN's change from that to its mesh. No segregation energy has been checked against a measurement. Any checks and tests that are quoted were made in another program, our DFT code, on like cells. On 33 cases in semiconductors, the two programs' segregation energies differed on average by 0.005 eV (2%) in r²SCAN and 0.004 (2%) in HSE06, and at most by 0.04 of 1.5 eV."], "members": [{"member": "B on a site of Ge, at a charge of −1", "r2SCAN": -0.012, "HSE06": -0.009, "PBEsol": -0.007}, {"member": "C on a site of Ge, neutral", "r2SCAN": 0.002, "HSE06": 0.004, "PBEsol": 0.008}, {"member": "N on a site of Ge, at a charge of +1", "note": "At some sites the cell has almost no gap, so a level is partly filled, and the guest needn't have the cell's charge.", "r2SCAN": -0.002, "HSE06": -0.001, "PBEsol": -0.009}, {"member": "O on a site of Ge, neutral", "r2SCAN": 0.081, "HSE06": 0.075, "PBEsol": 0.084}, {"member": "Al on a site of Ge, at a charge of −1", "r2SCAN": 0.004, "HSE06": 0.006, "PBEsol": 0.004}, {"member": "Si on a site of Ge, neutral", "r2SCAN": 0.007, "HSE06": 0.007, "PBEsol": 0.009}, {"member": "P on a site of Ge, at a charge of +1", "r2SCAN": 0.004, "HSE06": 0.002, "PBEsol": 0.005}, {"member": "S on a site of Ge, neutral", "note": "The lowest form found isn't the same at every site, so a lower one may have been missed at some.", "r2SCAN": 0.015, "HSE06": -0.11, "PBEsol": 0.103}, {"member": "Ti on a site of Ge, neutral", "r2SCAN": 0.089, "HSE06": 0.081, "PBEsol": 0.097}, {"member": "Ga on a site of Ge, at a charge of −1", "r2SCAN": -0.008, "HSE06": -0.005, "PBEsol": -0.009}, {"member": "As on a site of Ge, at a charge of +1", "r2SCAN": -0.003, "HSE06": -0.004, "PBEsol": -0.003}, {"member": "Se on a site of Ge, neutral", "r2SCAN": 0.119, "HSE06": 0.111, "PBEsol": 0.094}, {"member": "Zr on a site of Ge, neutral", "note": "The lowest form found isn't the same at every site, so a lower one may have been missed at some. Every method takes the structures that r²SCAN prefers. At one or more sites, PBEsol probably prefers another form, so from its own lowest structures its energies would differ. The guest or a neighbour lies off its site at the reference, and some sites have another form or direction, which feels its images differently. In five such cases, our DFT code's r²SCAN energies in a cell with twice the sites differed by 0.01 to 0.04 eV (2 to 28%) at the main site, and by up to 0.09 eV at others.", "r2SCAN": 0.338, "HSE06": 0.337, "PBEsol": 0.612}, {"member": "In on a site of Ge, at a charge of −1", "r2SCAN": 0.004, "HSE06": 0.005, "PBEsol": -0.001}, {"member": "Sn on a site of Ge, neutral", "r2SCAN": 0.01, "HSE06": 0.01, "PBEsol": 0.009}, {"member": "Sb on a site of Ge, at a charge of +1", "r2SCAN": 0.008, "HSE06": 0.007, "PBEsol": 0.008}, {"member": "Te on a site of Ge, neutral", "note": "In HSE06 a structure had a closed gap at its one k-point. At some sites the cell has almost no gap, so a level is partly filled, and the guest needn't have the cell's charge. The lowest form found isn't the same at every site, so a lower one may have been missed at some. Every method takes the structures that r²SCAN prefers. At one or more sites, HSE06 probably prefers another form, so from its own lowest structures its energies would differ.", "r2SCAN": 0.121, "HSE06": 0.125, "PBEsol": 0.084}, {"member": "Hf on a site of Ge, neutral", "r2SCAN": 0.103, "HSE06": 0.093, "PBEsol": 0.107}, {"member": "Tl on a site of Ge, at a charge of −1", "r2SCAN": -0.006, "HSE06": -0.005, "PBEsol": -0.011}, {"member": "Pb on a site of Ge, neutral", "r2SCAN": 0.002, "HSE06": 0.001, "PBEsol": -0.002}, {"member": "Bi on a site of Ge, at a charge of +1", "r2SCAN": -0.003, "HSE06": -0.003, "PBEsol": -0.004}], "agreement": {"margin": 0.01, "all methods": {"on_each_member's_sign": {"agree": 6, "disagree": 1, "too_close_to_tell": 14}, "on_each_pair's_order": {"agree": 108, "disagree": 19, "too_close_to_tell": 83}}, "HSE06 against r2SCAN": {"on_each_member's_sign": {"agree": 6, "disagree": 1, "too_close_to_tell": 14}, "on_each_pair's_order": {"agree": 121, "disagree": 11, "too_close_to_tell": 78}, "mean_difference": -0.00695, "mean_absolute_difference_as_percent_of_the_mean_size": 19.1, "mean_absolute_difference_in_changes_between_members_as_percent_of_their_mean_size": 22.1}, "PBEsol against r2SCAN": {"on_each_member's_sign": {"agree": 7, "disagree": 0, "too_close_to_tell": 14}, "on_each_pair's_order": {"agree": 121, "disagree": 5, "too_close_to_tell": 84}, "mean_difference": 0.0145, "mean_absolute_difference_as_percent_of_the_mean_size": 50.7, "mean_absolute_difference_in_changes_between_members_as_percent_of_their_mean_size": 59.7}}}, {"quantity": "the segregation energy on the next site, 2.1 Å from the fault's middle, in eV", "methods_and_checks": ["Each energy is against a site far from the fault, and is negative where the fault binds the guest. r²SCAN relaxed a member in VASP 6.6.1, with plane waves and PAW, and any other functional is a single point on that structure, scaled to its own volume but for HSE06, which had one k-point and adds r²SCAN's change from that to its mesh. No segregation energy has been checked against a measurement. Any checks and tests that are quoted were made in another program, our DFT code, on like cells. On 33 cases in semiconductors, the two programs' segregation energies differed on average by 0.005 eV (2%) in r²SCAN and 0.004 (2%) in HSE06, and at most by 0.04 of 1.5 eV."], "members": [{"member": "B on a site of Ge, at a charge of −1", "r2SCAN": -0.061, "HSE06": -0.053, "PBEsol": -0.054}, {"member": "C on a site of Ge, neutral", "r2SCAN": -0.04, "HSE06": -0.033, "PBEsol": -0.028}, {"member": "N on a site of Ge, at a charge of +1", "note": "At some sites the cell has almost no gap, so a level is partly filled, and the guest needn't have the cell's charge.", "r2SCAN": -0.002, "HSE06": 0.004, "PBEsol": -0.007}, {"member": "O on a site of Ge, neutral", "r2SCAN": 0.063, "HSE06": 0.049, "PBEsol": 0.089}, {"member": "Al on a site of Ge, at a charge of −1", "r2SCAN": 0.003, "HSE06": 0.004, "PBEsol": 0.0}, {"member": "Si on a site of Ge, neutral", "r2SCAN": -0.01, "HSE06": -0.01, "PBEsol": -0.009}, {"member": "P on a site of Ge, at a charge of +1", "r2SCAN": 0.003, "HSE06": 0.001, "PBEsol": 0.006}, {"member": "S on a site of Ge, neutral", "note": "The lowest form found isn't the same at every site, so a lower one may have been missed at some.", "r2SCAN": 0.05, "HSE06": 0.038, "PBEsol": 0.047}, {"member": "Ti on a site of Ge, neutral", "r2SCAN": 0.127, "HSE06": 0.113, "PBEsol": 0.144}, {"member": "Ga on a site of Ge, at a charge of −1", "r2SCAN": -0.004, "HSE06": 0.001, "PBEsol": -0.008}, {"member": "As on a site of Ge, at a charge of +1", "r2SCAN": 0.016, "HSE06": 0.012, "PBEsol": 0.017}, {"member": "Se on a site of Ge, neutral", "r2SCAN": 0.052, "HSE06": 0.04, "PBEsol": 0.047}, {"member": "Zr on a site of Ge, neutral", "note": "The lowest form found isn't the same at every site, so a lower one may have been missed at some. Every method takes the structures that r²SCAN prefers. At one or more sites, PBEsol probably prefers another form, so from its own lowest structures its energies would differ. The guest or a neighbour lies off its site at the reference, and some sites have another form or direction, which feels its images differently. In five such cases, our DFT code's r²SCAN energies in a cell with twice the sites differed by 0.01 to 0.04 eV (2 to 28%) at the main site, and by up to 0.09 eV at others.", "r2SCAN": 0.0, "HSE06": 0.0, "PBEsol": 0.004}, {"member": "In on a site of Ge, at a charge of −1", "r2SCAN": 0.029, "HSE06": 0.03, "PBEsol": 0.02}, {"member": "Sn on a site of Ge, neutral", "r2SCAN": 0.028, "HSE06": 0.026, "PBEsol": 0.023}, {"member": "Sb on a site of Ge, at a charge of +1", "r2SCAN": 0.035, "HSE06": 0.03, "PBEsol": 0.032}, {"member": "Te on a site of Ge, neutral", "note": "In HSE06 a structure had a closed gap at its one k-point. At some sites the cell has almost no gap, so a level is partly filled, and the guest needn't have the cell's charge. The lowest form found isn't the same at every site, so a lower one may have been missed at some. Every method takes the structures that r²SCAN prefers. At one or more sites, HSE06 probably prefers another form, so from its own lowest structures its energies would differ.", "r2SCAN": 0.038, "HSE06": -0.099, "PBEsol": 0.064}, {"member": "Hf on a site of Ge, neutral", "r2SCAN": 0.148, "HSE06": 0.133, "PBEsol": 0.162}, {"member": "Tl on a site of Ge, at a charge of −1", "r2SCAN": 0.037, "HSE06": 0.036, "PBEsol": 0.026}, {"member": "Pb on a site of Ge, neutral", "r2SCAN": 0.043, "HSE06": 0.039, "PBEsol": 0.036}, {"member": "Bi on a site of Ge, at a charge of +1", "r2SCAN": 0.052, "HSE06": 0.045, "PBEsol": 0.047}], "agreement": {"margin": 0.01, "all methods": {"on_each_member's_sign": {"agree": 14, "disagree": 1, "too_close_to_tell": 6}, "on_each_pair's_order": {"agree": 149, "disagree": 17, "too_close_to_tell": 44}}, "HSE06 against r2SCAN": {"on_each_member's_sign": {"agree": 14, "disagree": 1, "too_close_to_tell": 6}, "on_each_pair's_order": {"agree": 156, "disagree": 9, "too_close_to_tell": 45}, "mean_difference": -0.00957, "mean_absolute_difference_as_percent_of_the_mean_size": 30.6, "mean_absolute_difference_in_changes_between_members_as_percent_of_their_mean_size": 39.1}, "PBEsol against r2SCAN": {"on_each_member's_sign": {"agree": 15, "disagree": 0, "too_close_to_tell": 6}, "on_each_pair's_order": {"agree": 171, "disagree": 3, "too_close_to_tell": 36}, "mean_difference": 0.00243, "mean_absolute_difference_as_percent_of_the_mean_size": 20.3, "mean_absolute_difference_in_changes_between_members_as_percent_of_their_mean_size": 22.7}}}]}